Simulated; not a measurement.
{"material": "I-42d AgGaS₂(101) on Fm-3m BaF₂(110)", "family": "junctions of semiconductors and insulators", "design": {"substrate": "BaF2", "film": "AgGaS2", "fit": 1}, "method": "One abrupt interface between two stoichiometric slabs in vacuum, at 0 K, with the film strained to the substrate. Indices are on the axes of each space group's standard setting. Each crystal was relaxed beforehand in r²SCAN+rVV10 in VASP. The learned potential PET-MAD ranked its faces and endings, and with D3 chose the arrangement, and but for magnetic metals and some other magnets set the film's thinning and inner displacements and each slab's far face, which DFT holds as they are. r²SCAN+rVV10 in our DFT code (PAW, 480 eV, dipole correction) relaxed up to 6 Å on each side of the interface, and the same atoms of each slab alone, for up to three pairs of endings. The values are those of the pair with the highest work of separation less the cost of its two cuts, which is the potential's less what the bare slabs gain in DFT. Band edges are those of the unstrained bulk crystals in HSE06, plus any spin–orbit shift from r²SCAN in VASP, lined up by the atoms' potentials in each slab's middle, and followed to the interface along any field there.", "check_against_measurements": {"summary": "The valence offsets were compared with published measurements on 103 pairs, whatever face was measured, and the conduction offsets on 40, many of them derived from measured gaps. They were 0.91 and 0.93 eV off (root mean square). Half of the valence offsets were within 0.38 eV, but 19 missed by over 1 eV, and the worst by 3.9 eV. Sorted afterwards, those with a face that is said to be made neutral by a partly filled plane, or with a warning of a field, did no better than predicting no change, and those with a gap of over 6 eV were about 1.2 eV off. The work and the dipole are unchecked. About a fifth of the library was added after this comparison: most of its magnets, ordered alloys and semimetals, every crystal of over 24 atoms, and those with Pr, Nd or a noble gas.", "properties": {"valence offset": {"bar": "missed, with a mean error in a change of 0.92 eV, against a bar of 0.35 and 1.76 for predicting no change", "least_change_taken_as_resolved": "0.95 eV"}, "conduction offset": {"bar": "missed, with a mean error in a change of 0.70 eV, against a bar of 0.35 and 1.42 for predicting no change", "least_change_taken_as_resolved": "0.95 eV"}}}, "known_limit": "Our DFT code often warns that a k-mesh, which is shifted off Γ, lacks the crystal's symmetry. For 107 bulk crystals with that warning, the HSE06 gaps were within 0.1 eV of VASP's. Its effect on the slabs is untested.", "warnings": ["Nothing tests how far the two crystals would react in time, or whether this interface could be grown. Other faces, endings or oxygen contents can give very different values."], "caution": "Some of these results are doubtful; see the notes after them.", "substrate": {"formula": "BaF2", "space_group": "Fm-3m", "lattice_lengths_A": [6.155, 6.155, 6.155], "face": "(110)", "cells_in_the_ending": 1, "outer_planes_before_relaxing": "BaF₂, BaF₂ at 2.2 Å", "on_the_relaxed_bare_face": "each element's outermost atom lies at a depth of 0.0 Å for F and 0.1 Å for Ba", "hse06_gap_eV": 8.84, "r2scan_rvv10_gap_without_spin_orbit_coupling_eV": 7.31, "spin_orbit_coupling_included": true, "bare_ionisation_energy_eV": 8.22, "bare_electron_affinity_eV": -0.61}, "film": {"formula": "AgGaS2", "space_group": "I-42d", "lattice_lengths_A": [5.735, 5.735, 10.313], "face": "(101)", "cells_in_the_ending": 1, "outer_planes_before_relaxing": "S, Ga at 0.4 Å, S at 1.1 Å, Ga at 1.7 Å", "on_the_relaxed_bare_face": "each element's outermost atom lies at a depth of 0.0 Å for S, 1.0 Å for Ga and 2.7 Å for Ag", "note": "The lattice lengths are the unstrained crystal's, and the bare levels the strained film's.", "hse06_gap_eV": 2.27, "r2scan_rvv10_gap_without_spin_orbit_coupling_eV": 1.56, "spin_orbit_coupling_included": true, "bare_ionisation_energy_eV": 6.64, "bare_electron_affinity_eV": 4.37}, "fit": "3 cells of AgGaS₂(101) on 4 of BaF₂(110), with [13-1] along [1-1-1], in 107.2 Å² and 228 atoms; the film is strained by +4.3% and +1.2% in the plane and −2.9% along its normal", "values": {"valence_offset_eV": 3.39, "conduction_offset_eV": -3.17, "work_of_separation_J_per_m2": 0.59, "shortest_distance_across_A": 1.84, "interface_dipole_eV": 1.81, "alignment": "straddling (type I), with the lower conduction edge in AgGaS₂ and the higher valence edge in AgGaS₂"}, "standard_errors": {}, "definitions": {"valence_offset_eV": "The film's valence edge less the substrate's.", "conduction_offset_eV": "The film's conduction edge less the substrate's.", "work_of_separation_J_per_m2": "The energy to part the interface into two relaxed slabs, with the film still strained.", "shortest_distance_across_A": "The shortest distance between an atom of the substrate and one of the film.", "interface_dipole_eV": "How far joining raises the film's levels against the substrate's, from where a common vacuum level puts them."}, "search": ["the learned potential PET-MAD, with D3's dispersion, relaxed 32 placings of 2 pairs of endings, and has a work of separation of 0.60 J/m² for this one", "BaF₂ ends, before relaxing and in one cell of its face, in BaF₂, BaF₂ at 2.2 Å", "AgGaS₂ ends, before relaxing and in one cell of its face, in S, Ga at 0.4 Å, S at 1.1 Å, Ga at 1.7 Å"], "other_endings": ["in the same DFT with AgGaS₂ ending in Ag, S at 0.6 Å, Ag at 1.3 Å, S at 2.1 Å, which ranks 0.19 J/m² behind: valence offset +3.14 eV, conduction offset −3.43 eV, dipole +1.19 eV and work of separation 0.39 J/m², with a bare ionisation energy of 6.27 eV for AgGaS₂ and Ag–F nearest across (its joined cell's furthest atom, of Ag, moved 1.90 Å; less sure, for a rearranged joined cell)"], "bonding": "shortest distance across 1.84 Å (Ga–F, the film's atom first); contacts within 1.17 times their covalent radii and 0.7 Å of both atoms' shortest: Ga–F 1.9 per nm² at 1.84–1.87 Å, S–Ba 5.6 per nm² at 3.25–3.65 Å", "structure": {"cell_A": [[8.705, 6.155, 0.0], [-8.705, 6.155, 0.0], [0.0, 0.0, 56.0]], "symbols": "Ba F F Ba F F Ba F F Ba F F Ba F F Ba F F Ba F F Ba F F Ba F F Ba F F Ba F F Ba F F Ba F F Ba F F Ba F F Ba F F Ba F F Ba F F Ba F F Ba F F Ba F F Ba F F Ba F F Ba F F Ba F F Ba F F Ba F F Ba F F Ba F F Ba F F Ba F F Ba F F Ba F F Ba F F Ba F F Ba F F Ag S Ag S Ga S Ga S Ag S Ag S Ga S Ga S Ag S Ag S Ga S Ga S Ag S Ag S Ga S Ga S Ag S Ag S Ga S Ga S Ag S Ag S Ga S Ga S Ag S Ag S Ga S Ga S Ag S Ag S Ga S Ga S Ag S Ag S Ga S Ga S Ag S Ag S Ga S Ga S Ag S Ag S Ga S Ga S Ag S Ag S Ga S Ga S Ag S Ag S Ga S Ga S Ag S Ag S Ga S Ga S Ag S Ag S Ga S Ga S", "substrate_atoms": 108, "positions_from_the_learned_potential_A": [[-4.35, 6.16, 6.71], [-2.18, 7.58, 6.64], [6.53, 4.73, 6.63], [-2.18, 9.23, 8.69], [4.35, 4.63, 8.77], [-4.35, 7.68, 8.77], [-4.35, 6.16, 10.96], [-2.18, 7.7, 10.93], [-2.18, 10.77, 10.93], [-2.18, 9.23, 13.13], [4.35, 4.62, 13.13], [-4.35, 7.69, 13.13], [-4.35, 6.16, 15.31], [-2.18, 7.69, 15.31], [6.53, 4.62, 15.31], [-2.18, 9.23, 17.48], [4.35, 4.62, 17.48], [-4.35, 7.69, 17.48], [-4.37, 6.19, 19.65], [-2.15, 7.7, 19.68], [-2.17, 10.77, 19.66], [-2.15, 9.22, 21.89], [4.38, 4.62, 21.91], [-4.36, 7.69, 21.81], [-4.36, 6.05, 23.91], [-2.27, 7.54, 23.84], [6.65, 5.14, 23.52], [8.7, 6.16, 6.71], [-6.53, 7.58, 6.64], [2.18, 4.73, 6.63], [2.17, 3.08, 8.69], [-0.0, 4.63, 8.77], [0.0, 1.53, 8.77], [8.7, 6.16, 10.96], [2.18, 1.55, 10.93], [2.18, 4.61, 10.93], [2.18, 3.08, 13.13], [0.0, 4.62, 13.13], [0.0, 1.54, 13.13], [0.0, 0.0, 15.31], [-6.53, 7.69, 15.31], [2.18, 4.62, 15.31], [2.18, 3.08, 17.48], [0.0, 4.62, 17.48], [0.0, 1.54, 17.48], [-8.7, 6.16, 19.66], [2.15, 1.57, 19.7], [2.19, 4.61, 19.69], [2.19, 3.15, 21.95], [-0.07, 4.59, 21.84], [-0.05, 1.56, 21.9], [-8.49, 6.15, 23.92], [-6.39, 7.64, 23.95], [2.2, 5.26, 23.66], [-0.0, 6.16, 6.71], [2.18, 7.58, 6.64], [-6.53, 4.73, 6.63], [2.17, 9.23, 8.69], [-0.0, 10.78, 8.77], [0.0, 7.68, 8.77], [-0.0, 6.16, 10.96], [2.18, 7.7, 10.93], [2.18, 10.77, 10.93], [2.18, 9.23, 13.13], [0.0, 10.77, 13.13], [-0.0, 7.69, 13.13], [0.0, 6.16, 15.31], [2.18, 7.69, 15.31], [-6.53, 4.62, 15.31], [2.18, 9.23, 17.48], [0.0, 10.77, 17.48], [-0.0, 7.69, 17.48], [0.01, 6.15, 19.67], [2.21, 7.67, 19.67], [2.18, 10.75, 19.66], [2.17, 9.2, 21.81], [0.07, 10.73, 21.76], [0.07, 7.63, 21.93], [-0.24, 6.03, 24.05], [1.19, 7.99, 25.13], [-6.52, 4.67, 23.71], [4.35, 6.16, 6.71], [6.53, 7.58, 6.64], [-2.18, 4.73, 6.63], [-2.18, 3.08, 8.69], [-4.35, 4.63, 8.77], [4.35, 7.68, 8.77], [4.35, 6.16, 10.96], [-2.18, 1.55, 10.93], [-2.18, 4.61, 10.93], [-2.18, 3.08, 13.13], [-4.35, 4.62, 13.13], [4.35, 7.69, 13.13], [4.35, 6.16, 15.31], [-2.18, 1.54, 15.31], [-2.18, 4.62, 15.31], [-2.18, 3.08, 17.48], [-4.35, 4.62, 17.48], [4.35, 7.69, 17.48], [4.36, 6.11, 19.7], [6.5, 7.68, 19.68], [-2.18, 4.61, 19.66], [-2.19, 3.1, 21.79], [-4.35, 4.57, 21.75], [4.38, 7.67, 22.11], [4.49, 6.11, 24.17], [-1.9, 1.44, 25.26], [-2.28, 4.5, 23.91], [-0.92, 4.4, 48.93], [-4.89, 5.78, 49.37], [5.07, 7.16, 48.11], [-2.64, 3.35, 47.69], [-4.03, 5.22, 47.38], [0.11, 0.93, 46.71], [-1.04, 2.83, 46.09], [-5.4, 4.56, 45.63], [4.8, 6.57, 44.95], [-2.3, 2.27, 44.26], [-3.86, 4.18, 43.59], [-8.31, 6.22, 42.89], [-1.02, 1.82, 42.42], [3.04, 9.88, 41.82], [-1.03, 5.63, 41.24], [6.2, 7.38, 40.77], [-3.85, 3.27, 40.06], [-2.3, 5.18, 39.39], [-0.96, 0.93, 38.73], [3.3, 9.13, 38.02], [-1.02, 4.73, 37.55], [5.95, 6.63, 36.96], [4.78, 8.54, 36.37], [-2.5, 4.13, 35.9], [7.75, 6.18, 35.19], [0.6, 1.93, 34.53], [-0.96, 3.84, 33.86], [6.2, 5.88, 33.15], [4.78, 7.64, 32.68], [-2.76, 3.39, 32.09], [-3.93, 5.29, 31.5], [0.42, 0.85, 31.04], [-0.87, 2.94, 30.44], [-5.16, 4.77, 29.66], [4.75, 6.6, 28.89], [-2.48, 2.49, 28.46], [-3.88, 4.21, 27.84], [-8.54, 6.14, 27.18], [-1.03, 1.94, 26.83], [3.56, 9.68, 26.14], [4.88, 4.4, 48.93], [0.92, 5.78, 49.37], [-6.54, 7.16, 48.11], [3.17, 3.35, 47.69], [1.77, 5.22, 47.38], [-2.79, 7.08, 46.71], [-3.95, 8.98, 46.09], [0.4, 4.56, 45.63], [-6.8, 6.57, 44.95], [-5.2, 8.43, 44.26], [1.94, 4.18, 43.59], [-2.5, 6.22, 42.89], [-3.93, 7.98, 42.42], [0.14, 3.73, 41.82], [4.78, 5.63, 41.24], [-5.4, 7.38, 40.77], [1.95, 3.27, 40.06], [3.5, 5.18, 39.39], [-3.86, 7.09, 38.73], [0.4, 2.98, 38.02], [4.78, 4.73, 37.55], [-5.66, 6.63, 36.96], [1.87, 2.38, 36.37], [3.3, 4.13, 35.9], [-3.85, 6.18, 35.19], [-2.3, 8.09, 34.53], [4.84, 3.84, 33.86], [-5.41, 5.88, 33.15], [1.88, 1.48, 32.68], [3.04, 3.39, 32.09], [1.87, 5.29, 31.5], [-2.48, 7.01, 31.01], [-3.86, 9.03, 30.27], [0.62, 4.81, 29.65], [-6.84, 6.51, 28.98], [3.18, 2.45, 28.34], [1.8, 4.28, 27.73], [-2.75, 6.12, 27.07], [-3.57, 8.19, 27.35], [0.39, 3.55, 26.14], [1.98, 10.55, 48.93], [6.72, 5.78, 49.37], [-0.73, 7.16, 48.11], [0.26, 9.51, 47.69], [-1.13, 11.38, 47.38], [3.01, 7.08, 46.71], [1.86, 8.98, 46.09], [6.2, 4.56, 45.63], [-1.0, 6.57, 44.95], [0.6, 8.43, 44.26], [-0.96, 10.34, 43.59], [3.3, 6.22, 42.89], [1.88, 7.98, 42.42], [-2.76, 9.88, 41.82], [-6.83, 5.63, 41.24], [0.4, 7.38, 40.77], [-0.95, 9.42, 40.06], [0.6, 11.34, 39.39], [1.94, 7.09, 38.73], [-2.5, 9.13, 38.02], [1.88, 10.89, 37.55], [0.14, 6.63, 36.96], [-1.03, 8.54, 36.37], [0.4, 10.29, 35.9], [1.95, 6.18, 35.19], [3.5, 8.09, 34.53], [1.94, 10.0, 33.86], [0.4, 5.88, 33.15], [-1.02, 7.64, 32.68], [0.14, 9.54, 32.09], [-1.03, 11.45, 31.5], [3.32, 7.01, 31.02], [1.97, 9.05, 30.36], [6.41, 4.79, 29.68], [-1.0, 6.66, 28.89], [0.41, 8.71, 28.32], [-1.03, 10.47, 27.82], [3.0, 6.14, 27.12], [1.99, 8.21, 26.76], [-2.53, 9.78, 26.26]], "relaxed_positions_A": [[-4.35, 6.16, 6.71], [-2.18, 7.58, 6.64], [6.53, 4.73, 6.63], [-2.18, 9.23, 8.69], [4.35, 4.63, 8.77], [-4.35, 7.68, 8.77], [-4.35, 6.16, 10.96], [-2.18, 7.7, 10.93], [-2.18, 10.77, 10.93], [-2.18, 9.23, 13.13], [4.35, 4.62, 13.13], [-4.35, 7.69, 13.13], [-4.35, 6.16, 15.31], [-2.18, 7.69, 15.31], [6.53, 4.62, 15.31], [-2.18, 9.23, 17.48], [4.35, 4.62, 17.48], [-4.35, 7.69, 17.48], [-4.37, 6.19, 19.65], [-2.15, 7.7, 19.67], [-2.18, 10.77, 19.65], [-2.16, 9.23, 21.88], [4.38, 4.61, 21.9], [-4.37, 7.69, 21.79], [-4.37, 6.06, 23.92], [-2.27, 7.53, 23.8], [6.63, 5.16, 23.48], [8.7, 6.16, 6.71], [-6.53, 7.58, 6.64], [2.18, 4.73, 6.63], [2.17, 3.08, 8.69], [-0.0, 4.63, 8.77], [0.0, 1.53, 8.77], [8.7, 6.16, 10.96], [2.18, 1.55, 10.93], [2.18, 4.61, 10.93], [2.18, 3.08, 13.13], [0.0, 4.62, 13.13], [0.0, 1.54, 13.13], [0.0, 0.0, 15.31], [-6.53, 7.69, 15.31], [2.18, 4.62, 15.31], [2.18, 3.08, 17.48], [0.0, 4.62, 17.48], [0.0, 1.54, 17.48], [-8.7, 6.16, 19.66], [2.15, 1.57, 19.69], [2.18, 4.61, 19.68], [2.19, 3.15, 21.95], [-0.07, 4.59, 21.83], [-0.05, 1.56, 21.89], [-8.5, 6.14, 23.91], [-6.41, 7.63, 23.92], [2.2, 5.26, 23.61], [-0.0, 6.16, 6.71], [2.18, 7.58, 6.64], [-6.53, 4.73, 6.63], [2.17, 9.23, 8.69], [-0.0, 10.78, 8.77], [0.0, 7.68, 8.77], [-0.0, 6.16, 10.96], [2.18, 7.7, 10.93], [2.18, 10.77, 10.93], [2.18, 9.23, 13.13], [0.0, 10.77, 13.13], [0.0, 7.69, 13.13], [0.0, 6.16, 15.31], [2.18, 7.69, 15.31], [-6.53, 4.62, 15.31], [2.18, 9.23, 17.48], [0.0, 10.77, 17.48], [0.0, 7.69, 17.48], [0.01, 6.15, 19.68], [2.21, 7.67, 19.65], [2.18, 10.75, 19.66], [2.17, 9.19, 21.8], [0.07, 10.72, 21.75], [0.07, 7.63, 21.92], [-0.24, 6.03, 24.05], [1.21, 7.97, 25.12], [-6.52, 4.68, 23.69], [4.35, 6.16, 6.71], [6.53, 7.58, 6.64], [-2.18, 4.73, 6.63], [-2.18, 3.08, 8.69], [-4.35, 4.63, 8.77], [4.35, 7.68, 8.77], [4.35, 6.16, 10.96], [-2.18, 1.55, 10.93], [-2.18, 4.61, 10.93], [-2.18, 3.08, 13.13], [-4.35, 4.62, 13.13], [4.35, 7.69, 13.13], [4.35, 6.16, 15.31], [-2.18, 1.54, 15.31], [-2.18, 4.62, 15.31], [-2.18, 3.08, 17.48], [-4.35, 4.62, 17.48], [4.35, 7.69, 17.48], [4.36, 6.11, 19.71], [6.5, 7.68, 19.67], [-2.18, 4.61, 19.66], [-2.19, 3.09, 21.8], [-4.35, 4.57, 21.74], [4.37, 7.66, 22.1], [4.47, 6.11, 24.17], [-1.9, 1.45, 25.24], [-2.29, 4.51, 23.9], [-0.92, 4.42, 48.92], [-4.88, 5.8, 49.37], [5.07, 7.18, 48.1], [-2.63, 3.38, 47.69], [-4.03, 5.25, 47.38], [0.12, 0.95, 46.7], [-1.04, 2.85, 46.08], [-5.4, 4.58, 45.62], [4.81, 6.59, 44.95], [-2.3, 2.3, 44.26], [-3.86, 4.2, 43.59], [-8.3, 6.25, 42.88], [-1.02, 1.85, 42.42], [3.05, 9.9, 41.82], [-1.02, 5.65, 41.23], [6.21, 7.4, 40.77], [-3.85, 3.29, 40.05], [-2.3, 5.2, 39.39], [-0.96, 0.96, 38.72], [3.3, 9.15, 38.02], [-1.02, 4.75, 37.55], [5.95, 6.65, 36.95], [4.78, 8.56, 36.37], [-2.5, 4.16, 35.9], [7.76, 6.2, 35.19], [0.61, 1.96, 34.52], [-0.96, 3.86, 33.85], [6.2, 5.9, 33.15], [4.78, 7.66, 32.68], [-2.76, 3.41, 32.09], [-3.93, 5.31, 31.5], [0.43, 0.86, 31.03], [-0.88, 2.94, 30.42], [-5.15, 4.77, 29.66], [4.76, 6.59, 28.88], [-2.48, 2.48, 28.44], [-3.88, 4.21, 27.85], [-8.55, 6.14, 27.16], [-1.03, 1.95, 26.81], [3.57, 9.67, 26.14], [4.89, 4.42, 48.92], [0.92, 5.8, 49.37], [-6.53, 7.18, 48.1], [3.17, 3.38, 47.69], [1.77, 5.25, 47.38], [-2.79, 7.1, 46.7], [-3.94, 9.0, 46.08], [0.4, 4.58, 45.62], [-6.8, 6.59, 44.95], [-5.2, 8.45, 44.26], [1.94, 4.2, 43.59], [-2.5, 6.25, 42.88], [-3.92, 8.0, 42.42], [0.15, 3.75, 41.82], [4.78, 5.65, 41.23], [-5.4, 7.4, 40.77], [1.95, 3.29, 40.05], [3.51, 5.2, 39.39], [-3.86, 7.11, 38.72], [0.4, 3.0, 38.02], [4.78, 4.75, 37.55], [-5.66, 6.65, 36.95], [1.88, 2.4, 36.37], [3.3, 4.16, 35.9], [-3.85, 6.2, 35.19], [-2.3, 8.11, 34.52], [4.84, 3.86, 33.85], [-5.4, 5.9, 33.15], [1.88, 1.5, 32.68], [3.05, 3.41, 32.09], [1.88, 5.31, 31.5], [-2.47, 7.03, 31.0], [-3.9, 9.03, 30.26], [0.62, 4.81, 29.64], [-6.84, 6.5, 28.96], [3.18, 2.45, 28.32], [1.79, 4.29, 27.74], [-2.74, 6.13, 27.07], [-3.57, 8.2, 27.35], [0.41, 3.54, 26.13], [1.98, 10.57, 48.92], [6.72, 5.8, 49.37], [-0.73, 7.18, 48.1], [0.27, 9.53, 47.69], [-1.13, 11.4, 47.38], [3.02, 7.1, 46.7], [1.86, 9.0, 46.08], [6.21, 4.58, 45.62], [-1.0, 6.59, 44.95], [0.61, 8.45, 44.26], [-0.96, 10.36, 43.59], [3.3, 6.25, 42.88], [1.88, 8.0, 42.42], [-2.76, 9.9, 41.82], [-6.83, 5.65, 41.23], [0.4, 7.4, 40.77], [-0.95, 9.44, 40.05], [0.61, 11.36, 39.39], [1.94, 7.11, 38.72], [-2.5, 9.15, 38.02], [1.88, 10.91, 37.55], [0.15, 6.65, 36.95], [-1.02, 8.56, 36.37], [0.4, 10.31, 35.9], [1.95, 6.2, 35.19], [3.51, 8.11, 34.52], [1.94, 10.02, 33.85], [0.4, 5.9, 33.15], [-1.02, 7.66, 32.68], [0.15, 9.56, 32.09], [-1.02, 11.47, 31.5], [3.34, 7.02, 31.01], [1.97, 9.05, 30.37], [6.42, 4.79, 29.67], [-0.98, 6.66, 28.89], [0.42, 8.71, 28.31], [-1.03, 10.47, 27.81], [3.0, 6.13, 27.11], [2.0, 8.2, 26.76], [-2.53, 9.79, 26.25]], "largest_force_eV_per_A": 0.075}, "notes_on_the_results": {"warnings": ["The joined cell has rearranged, moving an atom of F in BaF₂ by 1.5 Å, and another search could end elsewhere.", "The crystals have begun to react or mix, and the values include that. These atoms have lost at least half of their shortest bonds to their own crystal, and are bonded to the other: 1 F of BaF₂ (from Ba to Ga)."]}, "run_times": ["structure search with the learned potential PET-MAD and D3 (228 atoms): 461 s on 16 vCPUs (AMD EPYC).", "r²SCAN+rVV10 potentials and edges of a bulk crystal in our DFT code, 2 runs (3 to 8 atoms): 6 to 10 s each on 16 vCPUs (AMD EPYC).", "HSE06 band edges of a bulk crystal in our DFT code, 2 runs (3 to 8 atoms): 6 to 11 s each on 16 vCPUs (AMD EPYC).", "r²SCAN+rVV10 relaxation of a slab in our DFT code, 5 runs (108 to 228 atoms): 83 to 473 s each on 16 vCPUs (AMD EPYC, Intel Xeon).", "r²SCAN+rVV10 single point of a slab in our DFT code, 5 runs (108 to 228 atoms): 42 to 346 s each on 16 vCPUs (AMD EPYC, Intel Xeon)."]}